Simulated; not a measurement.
{"formula": "Y2Pt3", "space_group": "C2/m", "property": "orbital make-up of the electronic states", "method": {"name": "r²SCAN, with Löwdin's projections of the states", "program": "our DFT code", "known_error": "In our tests on 61 crystals, our DFT code and VASP agreed within 0.05 eV on a centre and 1 point on a share nine times in ten, but another choice of orbitals often changes a share by 10 to 60% of itself, and typically moves a centre by 0.1 eV, or by 0.3 for an early metal's d and 0.7 for a metal's p."}, "notes": ["Our DFT code projects the states on free atoms' orbitals, made orthogonal by Löwdin's method, and our own script averages over energy, so counts and shares are approximate.", "A shell's centre is the mean energy of the middle 80% of its filled states, over all its element's atoms, and its marks are the means around their 10% and 90% points. Its count includes its share of the bonds, so a formally empty shell has one too.", "Energies are from the Fermi level, and states are counted down to −12 eV, or −17 for Y 4d. A shell may have gaps between its marks, so its centre is a mean and needn't be a level. Weight in a distant band can pull a mark far out, and the centre too.", "Densities of states are of both spins, and are converged to about 5%, except beside narrow peaks and in dips. Those at the Fermi level are averaged over about 0.1 eV, so beside a steep edge they take in its tail.", "The rest of the states lies in shells that aren't named, such as most elements' outer s, or in no orbital, as between the atoms. Most metals' empty p shells aren't projected on, so their neighbours' counts and shares take in part of that weight.", "The d shell of Y is wide enough to take in part of the neighbours' states, so its weight in the filled states and at the Fermi level can be too high.", "These states are calculated without spin–orbit coupling, which would split Pt 5d."], "caution": "The crystal's structure or ground state is in some doubt; see the notes after the results.", "structure": {"cell": {"a": 16.795, "b": 4.385, "c": 5.604, "beta": 98.72}, "sites": [["Y", "4i", 0.1699, 0, 0.3259], ["Y", "4i", 0.3898, 0, 0.2024], ["Pt", "2a", 0, 0, 0], ["Pt", "2c", 0, 0, 0.5], ["Pt", "4i", 0.2322, 0, 0.8401], ["Pt", "4i", 0.4411, 0, 0.7254]], "relaxed_in": "r²SCAN", "starting_structure": "a guess, made by putting other elements into another crystal's structure, and relaxing or resizing it with learned potentials"}, "values": {"filled_shells": {"Y 4d": {"electrons_per_atom": 2.0, "centre_eV": -2.96, "lower_mark_eV": -5.3, "upper_mark_eV": -0.4}, "Pt 5d": {"electrons_per_atom": 9.0, "centre_eV": -3.33, "lower_mark_eV": -5.0, "upper_mark_eV": -1.7}}, "states_at_the_fermi_level_per_eV_per_atom": 0.5, "mean_states_per_eV_per_atom_in_ranges_from_the_fermi_level": {"−1.5 to 0 eV": 0.44, "−0.3 to 0 eV": 0.51, "0 to 0.3 eV": 0.45, "0 to 1.5 eV": 0.57}, "shares_at_the_fermi_level_percent": {"Y 4d": 44, "Pt 5d": 26, "the rest": 29}, "states_at_the_fermi_level_per_eV_per_atom_of_its_element": {"Y 4d": 0.55, "Pt 5d": 0.22}}, "ground_state": {"method": "r²SCAN", "program": "our DFT code", "energy_above_hull_meV_per_atom": 4, "magnetic_order": "none"}, "notes_on_the_results": {"notes": ["Within 1.5 eV of the Fermi level the density of states, per eV and atom and averaged over about 0.1 eV, is highest (1.10) at the lower end of that range. Within 1.5 eV of the Fermi level it is lowest (0.29) at −1.10 eV.", "The remaining notes are on the crystal's structure and ground state.", "Learned potentials relaxed some other structures of this formula and put them higher, and DFT didn't calculate them, so one may still be lower."]}, "run_times": {"this_property": ["Our DFT code, r²SCAN single point with density of states (10 atoms, 567 k-points, 3,072-point k-mesh for the density of states): 86 s on 16 vCPUs (AMD EPYC)."]}}